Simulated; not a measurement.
{"property": "segregation of a dopant, solute or vacancy to a planar fault", "host": "GaN", "host_structure": "wurtzite", "fault": "extrinsic stacking fault on (0 0 0 1)", "guest": "Ca on a site of Ga, at a charge of −1", "series": ["Guests on sites of Ga at the extrinsic stacking fault on (0 0 0 1) in wurtzite GaN"], "definition": "A segregation energy is that of the cell with the guest at a site, less that with it at the reference, 13.9 Å from the fault's middle. A negative one means that the fault binds the guest. The cell has a uniform background of opposite charge, and no free carriers. The record is for this charge alone, which needn't be the stable one. The fault is polar: in r²SCAN an electron's potential energy steps by −0.287 eV across it, as the height rises towards the cation face. So a negative guest lies 0.287 eV higher anywhere below the fault, until free carriers screen the step. Its energies are shifted to count from the crystal on the other side, with the repeated cell's own field taken out. Every method takes r²SCAN's step, so they agree more than they otherwise would.", "method": "r²SCAN, with plane waves and PAW, in a fixed periodic cell of 264 sites, in which the faults lie 29 Å apart and the guest 11.0 Å from its images. The learned potential PET-MAD, which knows no charge, relaxed 24 starts, with the guest or its neighbours pushed off each site. r²SCAN relaxed every atom, from each ideal site, shaken and without symmetry. The plane waves faded out smoothly about a cutoff of 510 eV, with Gaussian smearing of 0.01 eV, and energies are taken to zero width. The k-mesh was 2×2×1, shifted off Γ. The DFT code's search for lower electronic states ran on each final structure, and included magnetic ones. HSE06 and PBEsol repeated the main sites as single points on r²SCAN's structures, at 480 and 480 eV. The structures were scaled by 1.000 for PBEsol, which brings the pure host to that functional's own volume. There is no spin–orbit coupling, and no vibration or temperature. Neighbours are listed out to 2.37 Å, or to 1.22 times the nearest one's distance if that is more.", "known_errors": "No segregation energy has been checked against a measurement. Wider or longer cells moved ten guests' energies by 0.003 eV (3%) on average, and at most by 0.019. A search with about three times the starts, and harder shakes, changed one of 32 cases drawn at random by over 0.01 eV: an interstitial H, by 0.08. None of those guests had a lone pair.", "segregation_energy_on_the_site_nearest_the_fault's_middle_eV": {"r2SCAN": 0.369, "HSE06": 0.356, "PBEsol": 0.357}, "agreement": "The methods agree on the sign. They span 0.013, or 4% of their mean size.", "lowest_site_near_the_fault": {"height_ang": 4.21, "segregation_energy_eV": {"r2SCAN": 0.171, "HSE06": 0.15, "PBEsol": 0.166}}, "sites": [{"height_ang": -0.98, "segregation_energy_eV": {"r2SCAN": 0.369, "HSE06": 0.356, "PBEsol": 0.357}, "r2SCAN": {"without_the_guest": {"stacking": "cubic", "neighbours_ang": "3 N at 1.947, 1 N at 1.953", "bader_charge_e": 1.66}, "neighbours_ang": "3 N at 2.210, 1 N at 2.225", "move_off_the_site_ang": 0.01, "bader_charge_e": 1.43, "gap_on_a_mesh_that_misses_the_band_edges_eV": 2.55}}, {"height_ang": 1.62, "segregation_energy_eV": {"r2SCAN": 0.246, "HSE06": 0.224, "PBEsol": 0.241}, "r2SCAN": {"without_the_guest": {"stacking": "cubic", "neighbours_ang": "3 N at 1.947, 1 N at 1.953", "bader_charge_e": 1.66}, "neighbours_ang": "3 N at 2.211, 1 N at 2.230", "move_off_the_site_ang": 0.03, "bader_charge_e": 1.43, "gap_on_a_mesh_that_misses_the_band_edges_eV": 2.66}}, {"height_ang": -3.57, "segregation_energy_eV": {"r2SCAN": 0.292}, "r2SCAN": {"without_the_guest": {"stacking": "cubic", "neighbours_ang": "3 N at 1.946, 1 N at 1.954", "bader_charge_e": 1.66}, "neighbours_ang": "3 N at 2.215, 1 N at 2.243", "move_off_the_site_ang": 0.04, "bader_charge_e": 1.44, "gap_on_a_mesh_that_misses_the_band_edges_eV": 2.48}}, {"height_ang": 4.21, "segregation_energy_eV": {"r2SCAN": 0.171, "HSE06": 0.15, "PBEsol": 0.166}, "r2SCAN": {"without_the_guest": {"stacking": "hexagonal", "neighbours_ang": "4 N at 1.949", "bader_charge_e": 1.66}, "neighbours_ang": "3 N at 2.211, 1 N at 2.226", "move_off_the_site_ang": 0.03, "bader_charge_e": 1.43, "gap_on_a_mesh_that_misses_the_band_edges_eV": 2.73}}, {"height_ang": 11.99, "segregation_energy_eV": {"r2SCAN": 0.0}, "r2SCAN": {"without_the_guest": {"stacking": "hexagonal", "neighbours_ang": "4 N at 1.948", "bader_charge_e": 1.67}, "neighbours_ang": "3 N at 2.215, 1 N at 2.242", "move_off_the_site_ang": 0.04, "bader_charge_e": 1.44, "gap_on_a_mesh_that_misses_the_band_edges_eV": 2.58}}, {"height_ang": -13.94, "role": "the reference", "stands_at_eV": 0.287, "r2SCAN": {"without_the_guest": {"stacking": "hexagonal", "neighbours_ang": "4 N at 1.948", "bader_charge_e": 1.67}, "neighbours_ang": "3 N at 2.216, 1 N at 2.242", "move_off_the_site_ang": 0.04, "bader_charge_e": 1.44, "gap_on_a_mesh_that_misses_the_band_edges_eV": 2.53}}], "clean_fault_r2SCAN": {"energy_mJ_per_m2": 78.7, "expansion_along_the_normal_ang": 0.013, "volume_for_each_site_ang3": 11.38}, "perfect_crystal_r2SCAN": {"space_group": "P6_3mc (186)", "unstrained_cell_to_which_the_indices_refer": {"a_ang": 3.184, "b_ang": 3.184, "c_ang": 5.184, "alpha": 90.0, "beta": 90.0, "gamma": 120.0}, "bulk_modulus_at_fixed_shape_and_sites_GPa": 197, "unstrained_gap_eV": 2.37}, "structures_r2SCAN": {"about": "The atoms are those nearest the guest, in Å from it, with z along the fault's normal.", "cell_ang": [[9.551, -5.514, 0.0], [0.0, 11.029, 0.0], [0.0, 0.0, 28.526]], "at_a_height_of_-0.98_ang": ["Ca 0.000 0.000 0.000", "N -1.802 -1.040 -0.745", "N 0.000 2.081 -0.745", "N 1.802 -1.040 -0.745", "N 0.000 0.000 2.225", "Ga 1.598 0.922 2.637", "Ga 0.000 -1.845 2.637", "Ga -1.598 0.922 2.637", "Ga 1.592 2.800 -0.026", "Ga 3.221 -0.022 -0.026", "Ga -1.629 -2.778 -0.026", "Ga 1.629 -2.778 -0.026", "Ga -3.221 -0.022 -0.026", "Ga -1.591 2.800 -0.026", "Ga -1.630 -0.941 -2.628", "Ga 0.000 1.882 -2.628", "Ga 1.630 -0.941 -2.628"], "at_the_reference": ["Ca 0.000 0.000 0.000", "N -1.822 -1.052 -0.695", "N 1.822 -1.052 -0.694", "N 0.000 2.104 -0.695", "N 0.000 0.000 2.242", "N 0.000 0.000 -3.157", "Ga -1.636 -0.945 -2.570", "Ga 1.636 -0.945 -2.570", "Ga 0.000 1.889 -2.570", "Ga 1.592 2.806 0.027", "Ga 3.226 -0.025 0.027", "Ga -1.634 -2.782 0.027", "Ga 1.634 -2.782 0.027", "Ga -3.226 -0.025 0.027", "Ga -1.592 2.806 0.027", "Ga -1.597 -0.922 2.671", "Ga 1.598 -0.922 2.671", "Ga 0.000 1.844 2.671"]}, "run_times": ["r²SCAN relaxation of the perfect crystal, in the DFT code (4 atoms): 12 s on 8 vCPUs (AMD EPYC).", "r²SCAN relaxation of a fault, with single points of it and of the perfect crystal, in the DFT code, 2 runs (22 to 42 atoms): 70 to 102 s each on 16 vCPUs (AMD EPYC).", "a search of a guest's sites and forms on the learned potential PET-MAD (264 atoms): 142 s on 16 vCPUs (AMD EPYC).", "r²SCAN runs of the wide cell without a guest, in the DFT code, 2 runs (264 atoms): 36 to 280 s each on 16 vCPUs (AMD EPYC).", "r²SCAN relaxation and single point of a guest at one site, in the DFT code, 6 runs (264 atoms): 490 to 1,221 s each on 16 vCPUs (AMD EPYC, AMD EPYC 9R45, Intel Xeon, Intel Xeon 6975P-C).", "HSE06 single points on r²SCAN's structures, in the DFT code (264 atoms): 118 s on one H100.", "PBEsol search for the perfect crystal's volume, in the DFT code (4 atoms): 4 s on 8 vCPUs (AMD EPYC).", "PBEsol single points on r²SCAN's structures, in the DFT code, 4 runs (264 atoms): 313 to 729 s each on 16 vCPUs (AMD EPYC, Intel Xeon)."]}